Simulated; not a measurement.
{"material": "Rh", "structure_type": "fcc", "space_group": "Fm-3m (225)", "method": "Plane-wave PAW DFT in our DFT code, on a perfect, fully ordered crystal. r²SCAN, PBEsol and RPBE each relaxed it at 0 K within its space group, and searched its primitive cell for a lower electronic or magnetic state. Each keeps its own lattice. The main method is r²SCAN, whose lattice and moments any further method takes, with no such search. Spin–orbit coupling is left out unless it's named. The values are thermal means at 295 K over the interpolated bands' Fermi surface, of both spins. ρλ is the resistivity times the mean free path if every state has the same path, and at equal specularity and reflection a lower one usually means that walls and grain boundaries cost less. Its mean is that of the mean conductivity. The ballistic conductance is per area of the named plane. Sheets are counted in the double-zone scheme where the space group sticks bands together. VASP's values are at 0 K, by linear tetrahedra on its own bands. These values have no lab check of their own.", "conventional_cell_by_method": {"r²SCAN": {"a_A": 3.8006}, "PBEsol": {"a_A": 3.7803}, "RPBE": {"a_A": 3.8538}}, "primitive_cell_in_r²SCAN": {"vectors_A": [[0.0, 1.9003, 1.9003], [1.9003, 0.0, 1.9003], [1.9003, 1.9003, 0.0]], "fractional_sites": [["Rh", 0.0, 0.0, 0.0]]}, "by_method": {"r²SCAN": {"rho_lambda_1e-16_ohm_m2": 3.22, "ballistic_conductance_1e15_S_m2": {"(001)": 2.38, "(110)": 2.32, "(111)": 2.22, "mean over all planes": 2.33}, "area_of_both_spins_per_A2": 94.8, "mean_speed_1e5_m_s": 7.03, "states_per_eV_and_atom": 1.22}, "PBEsol": {"rho_lambda_1e-16_ohm_m2": 3.22, "ballistic_conductance_1e15_S_m2": {"(001)": 2.39, "(110)": 2.33, "(111)": 2.22, "mean over all planes": 2.33}, "area_of_both_spins_per_A2": 95.1, "mean_speed_1e5_m_s": 6.88, "states_per_eV_and_atom": 1.24}, "RPBE": {"rho_lambda_1e-16_ohm_m2": 3.31, "ballistic_conductance_1e15_S_m2": {"(001)": 2.32, "(110)": 2.26, "(111)": 2.16, "mean over all planes": 2.26}, "area_of_both_spins_per_A2": 92.3, "mean_speed_1e5_m_s": 6.35, "states_per_eV_and_atom": 1.38}, "r²SCAN with spin–orbit coupling": {"rho_lambda_1e-16_ohm_m2": 3.31, "ballistic_conductance_1e15_S_m2": {"(001)": 2.31, "(110)": 2.26, "(111)": 2.15, "mean over all planes": 2.26}, "area_of_both_spins_per_A2": 92.3, "mean_speed_1e5_m_s": 6.77, "states_per_eV_and_atom": 1.22}, "LAK": {"rho_lambda_1e-16_ohm_m2": 3.2, "ballistic_conductance_1e15_S_m2": {"(001)": 2.4, "(110)": 2.34, "(111)": 2.23, "mean over all planes": 2.34}, "area_of_both_spins_per_A2": 95.4, "mean_speed_1e5_m_s": 7.03, "states_per_eV_and_atom": 1.23}, "TASK": {"rho_lambda_1e-16_ohm_m2": 3.18, "ballistic_conductance_1e15_S_m2": {"(001)": 2.42, "(110)": 2.36, "(111)": 2.25, "mean over all planes": 2.36}, "area_of_both_spins_per_A2": 96.3, "mean_speed_1e5_m_s": 7.27, "states_per_eV_and_atom": 1.2}, "HSE06": {"rho_lambda_1e-16_ohm_m2": 3.58, "ballistic_conductance_1e15_S_m2": {"(001)": 2.13, "(110)": 2.1, "(111)": 1.98, "mean over all planes": 2.09}, "area_of_both_spins_per_A2": 85.3, "mean_speed_1e5_m_s": 8.67, "states_per_eV_and_atom": 0.91}, "r²SCAN in VASP": {"rho_lambda_1e-16_ohm_m2": 3.26, "ballistic_conductance_1e15_S_m2": {"(001)": 2.35, "(110)": 2.3, "(111)": 2.19, "mean over all planes": 2.3}, "area_of_both_spins_per_A2": 93.9, "mean_speed_1e5_m_s": 6.94, "states_per_eV_and_atom": 1.22}}, "mean_rho_lambda": {"range_across_methods_as_percent_of_their_mean": 12.0, "over_copper's_in_the_same_functional": {"r²SCAN": 0.491, "PBEsol": 0.493, "RPBE": 0.479, "r²SCAN with spin–orbit coupling": 0.503, "LAK": 0.486, "TASK": 0.483, "HSE06": 0.544, "r²SCAN in VASP": 0.496}}, "sheets_in_r²SCAN_at_0_K_with_at_least_1_percent_of_the_area": [{"copies": 1, "form": "closed, around electrons", "percent_of_the_area": 57.0, "mean_speed_1e5_m_s": 6.79}, {"copies": 1, "form": "closed, around electrons", "percent_of_the_area": 22.0, "mean_speed_1e5_m_s": 7.2}, {"copies": 3, "form": "closed, around holes", "percent_of_the_area": 13.0, "mean_speed_1e5_m_s": 5.55}, {"copies": 3, "form": "closed, around holes", "percent_of_the_area": 6.0, "mean_speed_1e5_m_s": 10.2}, {"copies": 4, "form": "closed, around holes", "percent_of_the_area": 1.9, "mean_speed_1e5_m_s": 11.1}], "percent_of_the_projected_states_within_0.1_eV_of_the_Fermi_level_in_r²SCAN": {"Rh s": 3, "Rh p": 1, "Rh d": 96}, "run_times": ["r²SCAN relaxation of the crystal, with a search for lower electronic states, in our DFT code (1 atoms): 16 s on 16 vCPUs (AMD EPYC).", "PBEsol relaxation of the crystal, with a search for lower electronic states, in our DFT code (1 atoms): 15 s on 16 vCPUs (AMD EPYC).", "RPBE relaxation of the crystal, with a search for lower electronic states, in our DFT code (1 atoms): 12 s on 16 vCPUs (AMD EPYC).", "r²SCAN Fermi surface, in our DFT code (1 atoms): 5 s on 16 vCPUs (AMD EPYC).", "PBEsol Fermi surface, in our DFT code (1 atoms): 4 s on 16 vCPUs (AMD EPYC).", "RPBE Fermi surface, in our DFT code (1 atoms): 4 s on 16 vCPUs (AMD EPYC).", "r²SCAN with spin–orbit coupling Fermi surface, in our DFT code (1 atoms): 6 s on 16 vCPUs (AMD EPYC).", "LAK Fermi surface, in our DFT code (1 atoms): 5 s on 16 vCPUs (AMD EPYC).", "TASK Fermi surface, in our DFT code (1 atoms): 6 s on 16 vCPUs (AMD EPYC).", "HSE06 Fermi surface, in our DFT code (1 atoms): 7 s on 16 vCPUs (AMD EPYC)."]}